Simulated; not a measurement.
{"material": "amorphous Si₅₇Y₄₃ oxynitride with 29% N", "family": "silicate, aluminate and oxynitride glasses", "design": {"Al": 0, "Mg": 0, "Sr": 0, "La": 0, "Y": 43, "Sc": 0, "Ta": 0, "Ti": 0, "nitrogen": 29}, "nominal_atomic_percent": {"Si": 22.27, "Y": 16.8, "O": 43.25, "N": 17.67}, "method": "One small cell of this glass, which a learned potential quenched from the melt. r²SCAN in the DFT code relaxed the atoms without spin, in a cell whose volume the potential had set, and HSE06 was run on the result. A gap lies between a cell's highest filled and lowest empty levels at Γ, so tail and defect states count. The formation energy is from the elements' crystals and O₂ and N₂ molecules, with no correction. The quench is many orders of magnitude faster than any real melt's, and the glass has no hydrogen or pores, so a deposited film may be denser or lighter. This composition may crystallise, unmix or lose nitrogen when it is really melted.", "check_against_measurements": "None of these values has been checked against measurements.", "atoms_in_the_cell": {"N": 15, "O": 35, "Si": 19, "Y": 13}, "shows_crystalline_order": false, "formation_energy_ev_per_atom": -2.677, "r2scan_gap_ev": 3.237, "hse06_gap_ev": 4.121, "relaxation": {"converged": true, "steps": 7, "energy_change_ev": -0.138, "largest_force_left_ev_per_angstrom": 0.053}, "structure_from_the_learned_potential": {"cubic_cell_side_angstrom": 10.231, "positions_angstrom": {"N": [[3.759, 6.278, 1.256], [7.965, 7.094, 2.632], [6.242, 1.402, 5.104], [8.502, 5.334, 5.053], [8.807, 2.503, 5.402], [1.117, 9.619, 1.388], [6.717, 9.603, 3.468], [7.081, 6.43, 7.069], [5.935, 1.506, 1.565], [9.781, 0.114, 9.445], [5.098, 5.334, 8.503], [4.308, 3.584, 0.31], [6.461, 3.587, 6.935], [0.199, 2.002, 7.749], [4.464, 9.724, 5.195]], "O": [[4.873, 4.362, 2.925], [6.176, 8.501, 0.976], [9.95, 7.067, 6.262], [1.823, 5.514, 6.495], [0.522, 2.914, 10.113], [2.636, 6.725, 3.664], [2.464, 4.027, 2.326], [9.217, 4.952, 7.806], [2.242, 8.165, 6.24], [3.394, 0.941, 0.841], [2.159, 0.659, 3.537], [3.569, 8.881, 2.258], [5.29, 1.451, 9.157], [7.824, 5.733, 0.233], [0.541, 4.2, 4.218], [3.032, 8.656, 9.98], [6.985, 8.955, 6.056], [8.466, 10.012, 1.404], [2.423, 5.173, 9.403], [8.411, 3.683, 3.041], [3.577, 2.595, 5.084], [5.018, 5.404, 5.503], [10.055, 1.41, 2.755], [3.254, 3.286, 7.954], [9.545, 7.841, 0.382], [4.751, 7.952, 7.249], [7.863, 1.241, 7.257], [5.382, 7.263, 3.2], [8.275, 2.328, 9.773], [10.176, 5.827, 1.687], [1.097, 7.451, 8.398], [3.204, 10.19, 7.452], [10.047, 10.181, 6.176], [6.677, 8.645, 8.686], [0.101, 9.014, 3.7]], "Si": [[3.693, 8.975, 6.445], [6.149, 9.884, 4.997], [1.291, 6.973, 6.878], [4.765, 1.894, 0.433], [9.416, 1.354, 6.562], [9.792, 1.819, 9.341], [5.769, 5.169, 6.911], [0.776, 0.079, 3.017], [3.788, 7.284, 2.67], [7.219, 2.314, 6.134], [6.45, 8.025, 7.233], [9.796, 9.481, 0.648], [9.194, 3.897, 4.507], [3.827, 4.346, 9.064], [6.652, 8.246, 2.513], [8.686, 5.937, 6.61], [8.748, 6.601, 1.204], [3.86, 4.575, 1.661], [2.787, 9.657, 1.02]], "Y": [[1.078, 9.798, 7.828], [7.726, 1.321, 2.903], [0.408, 3.444, 2.02], [2.961, 4.589, 4.619], [4.197, 1.176, 3.509], [6.594, 5.399, 3.728], [7.089, 0.242, 9.895], [7.372, 4.195, 9.071], [1.582, 6.866, 0.244], [10.104, 6.955, 3.874], [4.973, 7.429, 9.745], [1.088, 3.995, 8.047], [4.408, 1.769, 6.894]]}}, "structure_relaxed_by_dft": {"cubic_cell_side_angstrom": 10.231, "positions_angstrom": {"N": [[3.781, 6.288, 1.242], [7.966, 7.099, 2.618], [6.266, 1.442, 5.085], [8.51, 5.349, 5.053], [8.827, 2.553, 5.43], [1.117, 9.575, 1.421], [6.692, 9.608, 3.48], [7.065, 6.453, 7.044], [5.967, 1.543, 1.528], [9.817, 0.093, 9.46], [5.087, 5.339, 8.507], [4.307, 3.576, 0.3], [6.458, 3.608, 6.948], [0.216, 1.963, 7.746], [4.48, 9.805, 5.265]], "O": [[4.87, 4.381, 2.92], [6.169, 8.495, 0.99], [9.956, 7.06, 6.29], [1.826, 5.484, 6.501], [0.544, 2.89, 10.116], [2.643, 6.731, 3.65], [2.475, 4.043, 2.303], [9.207, 4.942, 7.801], [2.237, 8.138, 6.216], [3.409, 0.932, 0.895], [2.159, 0.589, 3.593], [3.598, 8.882, 2.264], [5.255, 1.421, 9.137], [7.84, 5.695, 0.248], [0.553, 4.224, 4.197], [3.031, 8.655, 9.996], [6.991, 9.017, 6.088], [8.474, 9.991, 1.415], [2.407, 5.164, 9.41], [8.428, 3.688, 3.046], [3.556, 2.599, 5.052], [5.003, 5.408, 5.5], [10.072, 1.393, 2.777], [3.251, 3.285, 7.952], [9.54, 7.837, 0.367], [4.75, 7.976, 7.239], [7.855, 1.272, 7.25], [5.386, 7.266, 3.216], [8.306, 2.295, 9.75], [10.191, 5.847, 1.684], [1.121, 7.431, 8.399], [3.126, 10.176, 7.452], [9.989, 10.212, 6.11], [6.68, 8.638, 8.699], [0.049, 8.998, 3.706]], "Si": [[3.668, 8.989, 6.453], [6.163, 9.932, 5.011], [1.305, 6.947, 6.878], [4.775, 1.883, 0.414], [9.396, 1.381, 6.559], [9.825, 1.789, 9.34], [5.761, 5.182, 6.912], [0.774, 0.051, 3.05], [3.799, 7.288, 2.669], [7.225, 2.353, 6.13], [6.449, 8.046, 7.229], [9.799, 9.466, 0.658], [9.209, 3.917, 4.5], [3.818, 4.342, 9.059], [6.653, 8.256, 2.522], [8.673, 5.939, 6.619], [8.757, 6.597, 1.195], [3.875, 4.583, 1.645], [2.786, 9.651, 1.04]], "Y": [[0.999, 9.778, 7.758], [7.737, 1.311, 2.898], [0.426, 3.429, 2.023], [2.977, 4.6, 4.593], [4.179, 1.146, 3.491], [6.597, 5.393, 3.725], [7.094, 0.268, 9.897], [7.349, 4.147, 9.105], [1.599, 6.867, 0.25], [10.079, 6.95, 3.876], [4.979, 7.461, 9.746], [1.082, 3.967, 8.044], [4.384, 1.739, 6.84]]}}, "run_times": ["a learned potential's quench at 7 K/ps in LAMMPS, 4 melts to a run, 4 runs (399 to 402 atoms): 3,242 to 3,300 s each on 4 vCPUs (AMD EPYC).", "a learned potential's quench of 6 small cells in LAMMPS (82 atoms): 191 s on 4 vCPUs (AMD EPYC).", "r²SCAN relaxation, 6 runs (79 to 82 atoms): 39 to 62 s each on 16 vCPUs (Intel Xeon).", "r²SCAN single point, 6 runs (79 to 82 atoms): 6 to 14 s each on 16 vCPUs (Intel Xeon).", "HSE06 single point, 6 runs (79 to 82 atoms): 13 to 42 s each on 16 vCPUs (AMD EPYC, Intel Xeon)."]}